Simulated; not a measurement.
{"material": "F-43m BP(111)B on Fm-3m UN₂(111)", "family": "junctions of semiconductors and insulators", "design": {"substrate": "UN2", "film": "BP", "fit": 1}, "method": "One abrupt interface between two stoichiometric slabs in vacuum, at 0 K, with the film strained to the substrate. Indices are on the axes of each space group's standard setting. Each crystal was relaxed beforehand in r²SCAN+rVV10 in VASP. The learned potential PET-MAD ranked its faces and endings, and with D3 chose the arrangement, and but for magnetic metals and some other magnets set the film's thinning and inner displacements and each slab's far face, which DFT holds as they are. r²SCAN+rVV10 in our DFT code (PAW, 480 eV, dipole correction) relaxed up to 6 Å on each side of the interface, and the same atoms of each slab alone, for up to three pairs of endings. The values are those of the pair with the highest work of separation less the cost of its two cuts, which is the potential's less what the bare slabs gain in DFT. Band edges are those of the unstrained bulk crystals in HSE06, plus any spin–orbit shift from r²SCAN in VASP, lined up by the atoms' potentials in each slab's middle, and followed to the interface along any field there.", "check_against_measurements": {"summary": "The valence offsets were compared with published measurements on 103 pairs, whatever face was measured, and the conduction offsets on 40, many of them derived from measured gaps. They were 0.91 and 0.93 eV off (root mean square). Half of the valence offsets were within 0.38 eV, but 19 missed by over 1 eV, and the worst by 3.9 eV. Sorted afterwards, those with a face that is said to be made neutral by a partly filled plane, or with a warning of a field, did no better than predicting no change, and those with a gap of over 6 eV were about 1.2 eV off. The work and the dipole are unchecked. About a fifth of the library was added after this comparison: most of its magnets, ordered alloys and semimetals, every crystal of over 24 atoms, and those with Pr, Nd or a noble gas.", "properties": {"valence offset": {"bar": "missed, with a mean error in a change of 0.92 eV, against a bar of 0.35 and 1.76 for predicting no change", "least_change_taken_as_resolved": "0.95 eV"}, "conduction offset": {"bar": "missed, with a mean error in a change of 0.70 eV, against a bar of 0.35 and 1.42 for predicting no change", "least_change_taken_as_resolved": "0.95 eV"}}}, "known_limit": "Our DFT code often warns that a k-mesh, which is shifted off Γ, lacks the crystal's symmetry. For 107 bulk crystals with that warning, the HSE06 gaps were within 0.1 eV of VASP's. Its effect on the slabs is untested.", "warnings": ["Nothing tests how far the two crystals would react in time, or whether this interface could be grown. Other faces, endings or oxygen contents can give very different values."], "caution": "Some of these results are doubtful; see the notes after them.", "substrate": {"formula": "UN2", "space_group": "Fm-3m", "lattice_lengths_A": [5.252, 5.252, 5.252], "face": "(111)", "cells_in_the_ending": 1, "outer_planes_before_relaxing": "N, U at 0.8 Å, N at 1.5 Å", "on_the_relaxed_bare_face": "each element's outermost atom lies at a depth of 0.0 Å for N and 0.7 Å for U", "hse06_gap_eV": 1.34, "r2scan_rvv10_gap_without_spin_orbit_coupling_eV": 0.86, "spin_orbit_coupling_included": true, "bare_ionisation_energy_eV": 5.93, "bare_electron_affinity_eV": 4.59}, "film": {"formula": "BP", "space_group": "F-43m", "lattice_lengths_A": [4.527, 4.527, 4.527], "face": "(111)B", "cells_in_the_ending": 4, "outer_planes_before_relaxing": "P₃, B₄ at 0.7 Å, P₄ at 2.6 Å", "on_the_relaxed_bare_face": "each element's outermost atom lies at a depth of 0.0 Å for P and 0.8 Å for B", "note": "The lattice lengths are the unstrained crystal's, and the bare levels the strained film's.", "hse06_gap_eV": 1.95, "r2scan_rvv10_gap_without_spin_orbit_coupling_eV": 1.38, "spin_orbit_coupling_included": false, "bare_ionisation_energy_eV": 6.48, "bare_electron_affinity_eV": 4.53}, "fit": "4 cells of BP(111)B on 3 of UN₂(111), with [1-10] along [1-21], in 35.8 Å² and 144 atoms; the film is strained by +0.5% and +0.5% in the plane and +0.0% along its normal", "values": {"valence_offset_eV": 0.11, "conduction_offset_eV": 0.72, "work_of_separation_J_per_m2": 1.78, "shortest_distance_across_A": 1.66, "interface_dipole_eV": 0.65, "alignment": "between types I and II, as the two valence edges are nearly level"}, "standard_errors": {"work_of_separation_J_per_m2": 0.12, "valence_offset_eV": 0.23, "conduction_offset_eV": 0.23, "interface_dipole_eV": 0.13, "shortest_distance_across_A": 0.1}, "definitions": {"valence_offset_eV": "The film's valence edge less the substrate's.", "conduction_offset_eV": "The film's conduction edge less the substrate's.", "work_of_separation_J_per_m2": "The energy to part the interface into two relaxed slabs, with the film still strained.", "shortest_distance_across_A": "The shortest distance between an atom of the substrate and one of the film.", "interface_dipole_eV": "How far joining raises the film's levels against the substrate's, from where a common vacuum level puts them.", "standard_errors": "Rough allowances for tied endings, a field in a slab, charge in r²SCAN's bands or a semimetal's gap on the k-mesh. They aren't statistical, and leave out the method's own error."}, "search": ["the learned potential PET-MAD, with D3's dispersion, relaxed 32 placings of 2 pairs of endings, and has a work of separation of 2.34 J/m² for this one", "UN₂ ends, before relaxing and in one cell of its face, in N, U at 0.8 Å, N at 1.5 Å", "BP(111)B is made neutral by a partly filled outer plane, and ends, before relaxing and in 4 cells of its face, in P₃, B₄ at 0.7 Å, P₄ at 2.6 Å"], "other_endings": ["in the same DFT with BP ending in B, P₄ at 2.0 Å, B₄ at 2.6 Å, which ranks 0.16 J/m² behind: valence offset +0.56 eV, conduction offset +1.17 eV, dipole +0.39 eV and work of separation 1.53 J/m², with a bare ionisation energy of 5.76 eV for BP and B–N nearest across (its joined cell's furthest atom, of N, moved 0.75 Å; less sure, for a field in a slab, next to no gap in the joined cell, states deep in a bare slab's gap and a rearranged bare slab)", "another pair of endings ties with the first, in this ranking or in the potential's alone, so its values could have come first"], "bonding": "shortest distance across 1.66 Å (P–N, the film's atom first); contacts within 1.17 times their covalent radii and 0.7 Å of both atoms' shortest: P–N 5.6 per nm² at 1.66–1.67 Å, P–U 2.8 per nm² at 2.88 Å", "structure": {"cell_A": [[0.0, 6.433, 0.0], [-5.571, -3.216, 0.0], [0.0, 0.0, 61.44]], "symbols": "N U N N U N N U N N U N N U N N U N N U N N U N N U N N U N N U N N U N N U N N U N N U N N U N N U N N U N N U N N U N N U N N U N N U N N U N P B B B B P P P P B B B B P P P P B B B B P P P P B B B B P P P P B B B B P P P P B B B B P P P P B B B B P P P P B B B B P P P P B B B B P P P", "substrate_atoms": 72, "positions_from_the_learned_potential_A": [[-1.86, 1.07, 6.81], [-3.71, 2.14, 7.57], [-5.57, 3.21, 8.31], [-3.71, 2.14, 9.84], [-3.72, -0.0, 10.57], [-1.86, 1.07, 11.33], [-3.71, 0.0, 12.8], [-1.86, 1.07, 13.56], [-3.71, 2.14, 14.32], [-1.86, 1.07, 15.84], [-3.71, 2.14, 16.59], [-3.71, 0.0, 17.35], [-3.71, 2.14, 18.87], [-3.71, 0.0, 19.63], [-1.86, 1.07, 20.39], [-3.71, 0.0, 21.9], [-1.86, 1.07, 22.66], [-3.71, 2.14, 23.42], [-1.85, 1.08, 24.94], [-3.72, 2.15, 25.64], [-3.71, -0.05, 26.41], [-3.7, 1.93, 28.09], [-3.72, -0.1, 28.61], [-1.4, 1.22, 29.93], [-3.71, -2.14, 6.81], [-0.0, 2.14, 7.57], [-1.86, 3.21, 8.31], [-5.57, -1.07, 9.84], [-0.0, 6.43, 10.57], [-3.71, 4.29, 11.33], [0.0, 0.0, 12.8], [-3.71, -2.14, 13.56], [-0.0, 2.14, 14.32], [-3.71, -2.14, 15.84], [-5.57, -1.07, 16.59], [0.0, 0.0, 17.35], [-5.57, -1.07, 18.87], [0.0, 0.0, 19.63], [-3.71, -2.14, 20.39], [0.0, 0.0, 21.9], [-3.71, -2.14, 22.66], [-5.57, -1.07, 23.42], [-3.71, 4.28, 24.88], [-5.57, -1.07, 25.63], [-5.49, 3.24, 26.45], [-0.09, 2.28, 27.94], [-5.54, -3.2, 28.65], [-3.73, 4.25, 29.26], [-5.57, 1.07, 6.81], [-1.86, 5.36, 7.57], [-3.71, -0.0, 8.31], [-1.86, 5.36, 9.84], [-1.86, 3.21, 10.57], [-0.0, 4.29, 11.33], [-1.86, 3.22, 12.8], [-5.57, 1.07, 13.56], [-1.86, -1.07, 14.32], [-5.57, 1.07, 15.84], [-1.86, 5.36, 16.59], [-1.86, 3.22, 17.35], [-1.86, 5.36, 18.87], [-1.86, 3.22, 19.63], [-5.57, 1.07, 20.39], [-1.86, 3.22, 21.9], [-5.57, 1.07, 22.66], [-1.86, 5.36, 23.42], [-0.0, 4.29, 24.94], [-1.86, -1.07, 25.63], [-1.95, 3.25, 26.46], [-1.77, -0.93, 27.98], [-1.88, 3.23, 28.65], [-0.33, 4.37, 29.89], [-2.72, 1.11, 54.63], [-3.57, 2.57, 53.28], [-3.58, -0.37, 53.27], [-1.03, 1.1, 53.27], [-0.87, 4.32, 52.8], [-1.8, -0.5, 52.5], [-1.8, 2.7, 52.51], [-4.58, 1.1, 52.51], [-4.58, -2.11, 52.96], [-1.79, 2.72, 50.55], [-1.79, -0.51, 50.54], [-4.58, -2.11, 50.74], [-4.59, 1.1, 50.55], [-5.5, 2.73, 49.96], [-5.5, -0.52, 49.96], [-2.73, 1.1, 49.93], [-2.75, 4.32, 49.96], [-5.51, -0.5, 47.99], [-5.51, 2.71, 47.99], [-2.72, 4.32, 47.99], [-2.72, 1.1, 47.99], [-3.65, 2.71, 47.34], [-3.65, -0.5, 47.34], [-0.87, 1.1, 47.34], [-0.87, 4.32, 47.34], [-3.65, -0.5, 45.38], [-3.65, 2.71, 45.38], [-0.87, 4.32, 45.38], [-0.87, 1.1, 45.38], [-1.8, 2.71, 44.73], [-1.8, -0.5, 44.73], [-4.58, -2.11, 44.73], [-4.58, 1.1, 44.73], [-1.8, -0.5, 42.77], [-1.8, 2.71, 42.77], [-4.58, 1.1, 42.77], [-4.58, -2.11, 42.77], [-5.51, -0.5, 42.12], [-5.51, 2.71, 42.12], [-2.72, 4.32, 42.12], [-2.72, 1.1, 42.12], [-5.51, 2.71, 40.15], [-5.51, -0.5, 40.15], [-2.72, 1.1, 40.15], [-2.72, 4.32, 40.15], [-3.65, -0.5, 39.5], [-3.65, 2.71, 39.5], [-0.87, 4.32, 39.5], [-0.87, 1.1, 39.5], [-3.65, 2.71, 37.54], [-3.65, -0.5, 37.54], [-0.87, 1.1, 37.54], [-0.87, 4.32, 37.54], [-1.8, -0.5, 36.89], [-1.8, 2.71, 36.89], [-4.58, 1.1, 36.89], [-4.58, -2.11, 36.89], [-1.79, 2.72, 34.89], [-1.79, -0.51, 35.03], [-4.57, -2.1, 34.87], [-4.59, 1.11, 34.88], [-5.55, 2.73, 34.27], [-5.52, -0.5, 34.23], [-2.71, 1.07, 34.33], [-2.68, 4.36, 34.24], [-5.5, -0.48, 32.27], [-0.66, 5.99, 32.44], [-2.35, 4.98, 32.38], [-2.41, 0.5, 32.53], [-3.69, -0.43, 31.47], [-0.99, 1.24, 31.52], [-0.7, 4.34, 31.49]], "relaxed_positions_A": [[-1.86, 1.07, 6.81], [-3.71, 2.14, 7.57], [-5.57, 3.21, 8.31], [-3.71, 2.14, 9.84], [-3.72, -0.0, 10.57], [-1.86, 1.07, 11.33], [-3.71, 0.0, 12.8], [-1.86, 1.07, 13.56], [-3.71, 2.14, 14.32], [-1.86, 1.07, 15.84], [-3.71, 2.14, 16.59], [-3.71, 0.0, 17.35], [-3.71, 2.14, 18.87], [-3.71, 0.0, 19.63], [-1.86, 1.07, 20.39], [-3.71, 0.0, 21.9], [-1.86, 1.07, 22.66], [-3.71, 2.14, 23.42], [-1.86, 1.08, 24.98], [-3.71, 2.14, 25.67], [-3.71, -0.07, 26.49], [-3.69, 1.96, 28.16], [-3.73, -0.09, 28.68], [-1.45, 1.21, 29.95], [-3.71, -2.14, 6.81], [-0.0, 2.14, 7.57], [-1.86, 3.21, 8.31], [-5.57, -1.07, 9.84], [-0.0, 6.43, 10.57], [-3.71, 4.29, 11.33], [0.0, 0.0, 12.8], [-3.71, -2.14, 13.56], [0.0, 2.14, 14.32], [-3.71, -2.14, 15.84], [-5.57, -1.07, 16.59], [0.0, 0.0, 17.35], [-5.57, -1.07, 18.87], [0.0, 0.0, 19.63], [-3.71, -2.14, 20.39], [0.0, 0.0, 21.9], [-3.71, -2.14, 22.66], [-5.57, -1.07, 23.42], [-3.71, 4.29, 24.91], [-5.56, -1.07, 25.67], [-5.47, 3.24, 26.51], [-0.09, 2.25, 27.97], [-5.54, -3.2, 28.69], [-3.73, 4.28, 29.29], [-5.57, 1.07, 6.81], [-1.86, 5.36, 7.57], [-3.71, -0.0, 8.31], [-1.86, 5.36, 9.84], [-1.86, 3.21, 10.57], [-0.0, 4.29, 11.33], [-1.86, 3.22, 12.8], [-5.57, 1.07, 13.56], [-1.86, -1.07, 14.32], [-5.57, 1.07, 15.84], [-1.86, 5.36, 16.59], [-1.86, 3.22, 17.35], [-1.86, 5.36, 18.87], [-1.86, 3.22, 19.63], [-5.57, 1.07, 20.39], [-1.86, 3.22, 21.9], [-5.57, 1.07, 22.66], [-1.86, 5.36, 23.42], [-0.0, 4.29, 24.97], [-1.86, -1.07, 25.68], [-1.95, 3.26, 26.51], [-1.77, -0.93, 28.02], [-1.88, 3.23, 28.68], [-0.28, 4.32, 29.9], [-2.73, 1.09, 54.69], [-3.58, 2.56, 53.33], [-3.58, -0.38, 53.33], [-1.04, 1.09, 53.33], [-0.87, 4.31, 52.86], [-1.81, -0.51, 52.56], [-1.81, 2.69, 52.56], [-4.58, 1.09, 52.56], [-4.59, -2.12, 53.01], [-1.8, 2.71, 50.6], [-1.8, -0.53, 50.6], [-4.59, -2.12, 50.8], [-4.59, 1.09, 50.6], [-5.5, 2.72, 50.02], [-5.5, -0.53, 50.02], [-2.73, 1.09, 49.99], [-2.75, 4.31, 50.02], [-5.51, -0.52, 48.05], [-5.51, 2.7, 48.05], [-2.73, 4.31, 48.05], [-2.73, 1.09, 48.05], [-3.66, 2.7, 47.4], [-3.66, -0.52, 47.4], [-0.87, 1.09, 47.4], [-0.87, 4.31, 47.4], [-3.66, -0.52, 45.43], [-3.66, 2.7, 45.43], [-0.87, 4.31, 45.43], [-0.87, 1.09, 45.43], [-1.8, 2.7, 44.78], [-1.8, -0.52, 44.78], [-4.59, -2.12, 44.78], [-4.59, 1.09, 44.78], [-1.8, -0.52, 42.82], [-1.8, 2.7, 42.82], [-4.59, 1.09, 42.82], [-4.59, -2.12, 42.82], [-5.51, -0.52, 42.17], [-5.51, 2.7, 42.17], [-2.73, 4.31, 42.17], [-2.73, 1.09, 42.17], [-5.51, 2.7, 40.21], [-5.51, -0.52, 40.21], [-2.73, 1.09, 40.21], [-2.73, 4.31, 40.21], [-3.66, -0.52, 39.56], [-3.66, 2.7, 39.56], [-0.87, 4.31, 39.56], [-0.87, 1.09, 39.56], [-3.66, 2.7, 37.59], [-3.66, -0.52, 37.59], [-0.87, 1.09, 37.59], [-0.87, 4.31, 37.59], [-1.8, -0.52, 36.94], [-1.8, 2.7, 36.94], [-4.59, 1.09, 36.94], [-4.59, -2.12, 36.94], [-1.8, 2.7, 34.94], [-1.8, -0.53, 35.08], [-4.57, -2.11, 34.92], [-4.6, 1.1, 34.94], [-5.56, 2.72, 34.31], [-5.52, -0.52, 34.28], [-2.71, 1.05, 34.38], [-2.69, 4.34, 34.28], [-5.51, -0.5, 32.32], [-0.66, 5.97, 32.46], [-2.35, 4.94, 32.41], [-2.43, 0.51, 32.57], [-3.71, -0.46, 31.54], [-1.02, 1.23, 31.56], [-0.69, 4.32, 31.52]], "largest_force_eV_per_A": 0.073}, "notes_on_the_results": {"warnings": ["Alone, the slab of BP has states deep in its gap, as a face that isn't fully reconstructed does. Its bare levels, the dipole and the work may therefore be far from a real surface's, and so may the line-up where the crystals hardly bond.", "The joined cell has next to no gap in r²SCAN, so the offsets depend on how the states there are filled."]}, "run_times": ["structure search with the learned potential PET-MAD and D3 (144 atoms): 352 s on 16 vCPUs (AMD EPYC).", "r²SCAN+rVV10 potentials and edges of a bulk crystal in our DFT code (3 atoms): 7 s on 16 vCPUs (AMD EPYC).", "HSE06 band edges of a bulk crystal in our DFT code (3 atoms): 11 s on 16 vCPUs (AMD EPYC).", "r²SCAN+rVV10 potentials and edges of a bulk crystal in our DFT code (2 atoms): 6 s on 16 vCPUs (Intel Xeon).", "HSE06 band edges of a bulk crystal in our DFT code (2 atoms): 7 s on 16 vCPUs (Intel Xeon).", "r²SCAN+rVV10 relaxation of a slab in our DFT code, 3 runs (72 to 144 atoms): 1,827 to 4,249 s each on 16 vCPUs (Intel Xeon).", "r²SCAN+rVV10 single point of a slab in our DFT code, 3 runs (72 to 144 atoms): 529 to 1,497 s each on 16 vCPUs (Intel Xeon).", "r²SCAN+rVV10 relaxation of a slab in our DFT code, 2 runs (72 atoms): 132 to 158 s each on 16 vCPUs (Intel Xeon).", "r²SCAN+rVV10 single point of a slab in our DFT code, 2 runs (72 atoms): 31 to 38 s each on 16 vCPUs (Intel Xeon)."]}